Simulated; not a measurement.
{"formula": "Fr2CaCl4", "space_group": "I4/mmm", "property": "orbital make-up of the electronic states", "method": {"name": "r²SCAN+rVV10, with Löwdin's projections of the states", "program": "our DFT code", "known_error": "In our tests on 61 crystals, our DFT code and VASP agreed within 0.05 eV on a centre and 1 point on a share nine times in ten, but another choice of orbitals often changes a share by 10 to 60% of itself, and typically moves a centre by 0.1 eV, or by 0.3 for an early metal's d and 0.7 for a metal's p."}, "notes": ["Our DFT code projects the states on free atoms' orbitals, made orthogonal by Löwdin's method, and our own script averages over energy, so counts and shares are approximate.", "A shell's centre is the mean energy of the middle 80% of its filled states, over all its element's atoms, and its marks are the means around their 10% and 90% points. Its count includes its share of the bonds, so a formally empty shell has one too.", "Energies are from the valence-band top, and states are counted down to −17 eV. A shell may have gaps between its marks, so its centre is a mean and needn't be a level. Weight in a distant band can pull a mark far out, and the centre too.", "The shares of the highest filled and the lowest empty state are means over any states that are degenerate with them. Those within 0.3 eV can differ, since a flatter band nearby can outweigh that state.", "The empty d shell of Ca is projected on for the shares, and not for the counts.", "The d shell of Ca is wide enough to take in part of the neighbours' states, so its weight in the filled states can be too high.", "The values leave out spin–orbit coupling.", "The remaining notes are on the crystal's structure and ground state.", "Nearly all the compounds of Fr from which the hull is built are copies of like elements' compounds, so a missing competing phase is likelier than usual.", "The gap of a halide in r²SCAN+rVV10 is typically 25 to 35% too narrow, by our tests."], "caution": "Some of these results are doubtful; see the notes after them.", "structure": {"cell": {"a": 5.355, "c": 17.477}, "sites": [["Fr", "4e", 0, 0, 0.3557], ["Ca", "2a", 0, 0, 0], ["Cl", "4c", 0, 0.5, 0], ["Cl", "4e", 0, 0, 0.1557]], "relaxed_in": "r²SCAN+rVV10", "starting_structure": "a guess, made by putting other elements into another crystal's structure, with its cell estimated from like compounds, by learned potentials and a fit to DFT's volumes"}, "values": {"filled_shells": {"Cl 3p": {"electrons_per_atom": 5.8, "centre_eV": -0.76, "lower_mark_eV": -1.8, "upper_mark_eV": -0.1}}, "shares_within_0.3_eV_of_the_valence_band_top_percent": {"Cl 3p": 97, "the rest": 3}, "shares_within_0.3_eV_of_the_conduction_band_bottom_percent": {"Cl 3p": 2, "Ca 3d": 1, "the rest": 98}, "shares_of_the_highest_filled_state_percent": {"Cl 3p": 96, "the rest": 4}, "shares_of_the_lowest_empty_state_percent": {"Ca 3d": 1, "the rest": 99}}, "ground_state": {"method": "r²SCAN+rVV10", "program": "our DFT code", "energy_above_hull_meV_per_atom": 8, "magnetic_order": "none"}, "notes_on_the_results": {"notes": ["The rest of the states lies in shells that aren't named, such as most elements' outer s, or in no orbital, as between the atoms. At the conduction-band bottom it is so large that the named shells are a poor description. Most metals' empty p shells aren't projected on, so their neighbours' counts and shares take in part of that weight."]}, "run_times": {"this_property": ["Our DFT code, r²SCAN+rVV10 single point with density of states, 2 runs (7 atoms, 5×5×5 k-mesh, 11×11×11 k-mesh for the density of states): 18 to 20 s each on 16 vCPUs (Intel Xeon).", "Of these, the runs added for the analysis of the shells (methods run: r²SCAN+rVV10) used 4.8 vCPU-minutes.", "Of these, the runs added for the analysis of the band edges (methods run: r²SCAN+rVV10) used 5.3 vCPU-minutes.", "A calculation may also rest on runs that weren't added for it."]}}